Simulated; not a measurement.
{"formula": "CaRh6SiP3", "space_group": "P-6m2", "property": "electron–phonon coupling and superconductivity", "method": {"name": "An attempt at harmonic phonons and their coupling to the electrons by linear response in r²SCAN, without spin–orbit coupling", "program": "dft", "known_error": "In our tests, several metals that have been made had an imaginary phonon in PBEsol, and of the 48 that didn't, three had one in r²SCAN."}, "structure": {"cell": {"a": 7.004, "c": 3.662}, "sites": [["Ca", "1a", 0, 0, 0], ["Rh", "3j", 0.5358, 0.4642, 0], ["Rh", "3k", 0.198, 0.802, 0.5], ["Si", "1c", "1/3", "2/3", 0], ["P", "3k", 0.8107, 0.1893, 0.5]], "relaxed_in": "r²SCAN", "starting_structure": "a guess, made by putting other elements into another crystal's structure, and relaxing or resizing it with learned potentials"}, "values": {"electron_phonon_coupling_lambda": null, "superconducting_temperature_K": null}, "ground_state": {"method": "r²SCAN", "program": "dft", "energy_above_hull_meV_per_atom": 1, "magnetic_order": "none"}, "notes_on_the_results": {"notes": ["No value is given. In r²SCAN it has an imaginary harmonic phonon, of 4.1i meV at Γ. The crystal may distort, or be held by its atoms' own motion, or the functional may be wrong. A mode this small can also come from too few k-points. In that phonon, Rh has 90% of the atoms' mean square displacement. That displacement is 100% in the plane of a and b. Of the mean square motion between Rh and its nearest neighbours (P and Si), 33% is along the bonds and the rest across them."]}, "run_times": {"this_property": ["r²SCAN single point, 2 runs (11 atoms): 6 s (112 k-points) and 12 s (686 k-points) on 4 vCPUs (AMD EPYC).", "r²SCAN relaxation (11 atoms, 270 k-points, 2 steps): 12 s on 4 vCPUs (AMD EPYC).", "r²SCAN DFPT electron–phonon coupling with its ground state, Boltzmann resistivity and Eliashberg equations, stopped early after an imaginary phonon (11 atoms, 128 k-points, 16-point q-mesh): 4.2 min on 60 vCPUs (Intel Xeon).", "Together these used 4.2 vCPU-hours."]}}